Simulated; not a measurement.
{"formula": "NaOsO2F2", "space_group": "P2_1/c", "property": "a calculation that gave no result", "of": {"calculation": "magnetocrystalline anisotropy", "settings": {"functional": "r2SCAN", "self-consistent": false}}, "method": {"name": "magnetocrystalline anisotropy, for the crystal as relaxed in r²SCAN", "program": "dft"}, "notes": ["The remaining notes are on the crystal's structure and ground state.", "With spin–orbit coupling a gap in r²SCAN is usually too narrow, so it needn't be nearer the real one than the gap without.", "The magnetic orders were compared without spin–orbit coupling, which is strong on Os, and can change which is lowest.", "r²SCAN can choose the wrong magnetic order, or give one to a crystal that really has none."], "caution": "The crystal's structure or ground state is in some doubt; see the notes after the results.", "structure": {"cell": {"a": 7.923, "b": 5.312, "c": 7.27, "beta": 100.98}, "sites": [["Na", "4e", 0.1393, 0.2092, 0.3895], ["Os", "4e", 0.3475, 0.7351, 0.2082], ["O", "4e", 0.3299, 0.6498, 0.9506], ["O", "4e", 0.4614, 0.0604, 0.7989], ["F", "4e", 0.1263, 0.543, 0.189], ["F", "4e", 0.1932, 0.0243, 0.1223]], "relaxed_in": "r²SCAN", "starting_structure": "a guess, made by putting other elements into another crystal's structure, and relaxing or resizing it with learned potentials"}, "ground_state": {"method": "r²SCAN", "program": "dft", "energy_above_hull_meV_per_atom": 0, "magnetic_order": "antiferromagnetic"}, "notes_on_the_results": {"notes": ["The anisotropy is not settled, since second variation couldn't be solved, and self-consistent runs alone aren't made for an order of so low a symmetry. The finest k-mesh has 54 points, with a smearing of 0.05 eV.", "The remaining notes are on the crystal's structure and ground state.", "Without a U, the gap in r²SCAN of a compound with moments on an open d shell can be several times too narrow."]}, "run_times": {"this_calculation": ["r²SCAN single point with force-theorem magnetic anisotropy, stopped by an error (24 atoms, 54 k-points, spin-polarised): 76 s on 16 vCPUs (Intel Xeon).", "r²SCAN single point (24 atoms, 54 k-points, spin-polarised): 45 s on 16 vCPUs (Intel Xeon).", "pymatgen, Ewald sums of magnetic dipoles: 1 s on 4 vCPUs (AMD EPYC).", "Together these used 32 vCPU-minutes."]}}